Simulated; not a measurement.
{"formula": "TlP15", "space_group": "P-1", "property": "Bader charges", "method": {"name": "r²SCAN+rVV10, with Bader's analysis of the density", "program": "our DFT code", "known_error": "In our tests on over 100 crystals, our DFT code's and VASP's mean charges of an element differed by 0.01 e in the median, and by about 0.3 e at most, in perchlorates, where our DFT code's match a calculation with all the electrons."}, "notes": ["Sites are numbered by element in the order of the structure's list, and are given only where an element's atoms differ by 0.05 e or more.", "A Bader charge is not an oxidation state: in a salt it's usually smaller, and in an alloy it also counts how the atoms share the space.", "Our own script averages the atoms' charges, and gives any maximum of the density on a bond between two like atoms of a non-metal or metalloid to those atoms.", "The values leave out spin–orbit coupling.", "The remaining notes are on the crystal's structure and ground state.", "The gap in r²SCAN+rVV10 is typically 20 to 30% too narrow, by our tests."], "structure": {"cell": {"a": 7.177, "b": 9.2, "c": 11.815, "alpha": 89.3, "beta": 102.32, "gamma": 108.48}, "sites": [["Tl", "2i", 0.2142, 0.207, 0.0011], ["P", "2i", 0.0092, 0.3438, 0.4084], ["P", "2i", 0.0241, 0.4325, 0.8295], ["P", "2i", 0.0284, 0.8942, 0.6504], ["P", "2i", 0.105, 0.765, 0.2984], ["P", "2i", 0.1153, 0.901, 0.8372], ["P", "2i", 0.2147, 0.5876, 0.7278], ["P", "2i", 0.2467, 0.4935, 0.1795], ["P", "2i", 0.2814, 0.8767, 0.1717], ["P", "2i", 0.3033, 0.4601, 0.3693], ["P", "2i", 0.3144, 0.9847, 0.5899], ["P", "2i", 0.3349, 0.6912, 0.4349], ["P", "2i", 0.3466, 0.7962, 0.8486], ["P", "2i", 0.3868, 0.2307, 0.6303], ["P", "2i", 0.4657, 0.0888, 0.2753], ["P", "2i", 0.4806, 0.7304, 0.18]], "relaxed_in": "r²SCAN+rVV10", "starting_structure": "a guess, made by putting other elements into another crystal's structure, and relaxing or resizing it with learned potentials"}, "values": {"mean_charges_e": {"Tl": 0.56, "P": -0.04}, "charges_of_unlike_sites_e": {"P1": -0.02, "P2": -0.07, "P3": 0.01, "P4": 0.01, "P5": -0.24, "P6": -0.02, "P7": -0.04, "P8": -0.06, "P9": 0.01, "P10": -0.02, "P11": 0.02, "P12": -0.07, "P13": 0.01, "P14": -0.03, "P15": -0.04}, "mean_basin_volumes_Å3": {"Tl": 30.5, "P": 22.0}}, "ground_state": {"method": "r²SCAN+rVV10", "program": "our DFT code", "energy_above_hull_meV_per_atom": 2, "magnetic_order": "none"}, "run_times": {"this_property": ["Our DFT code, r²SCAN+rVV10 single point with Bader charges (32 atoms, 60 k-points): 17 s on 16 vCPUs (AMD EPYC)."]}}